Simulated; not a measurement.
{"property": "energy of slip along a plane", "host": "GaSb", "host_structure": "zinc-blende", "slip": "slip by 1/6[1 1 -2] on (1 1 1), in the glide set", "condition": "−2% of biaxial strain", "series": ["The slip by 1/6[1 1 -2] on (1 1 1), in the glide set in zinc-blende GaSb, by biaxial strain"], "definition": "It's the generalised stacking-fault energy: the excess over the perfect crystal, for each unit of area, as the crystal above a plane slips on that below. Its highest value is the unstable fault energy, and isn't a dislocation's Peierls barrier. On the straight path the atoms and the cell relax only along the normal. No atom relaxes along the vector, and the plane keeps its smallest cell, so a lower route may exist. The strain lies in the fault's plane, and the crystal is free along the normal.", "method": "r²SCAN, with plane waves and PAW, in a leaning periodic cell of 12 atoms with no vacuum, and one slip plane in its 21 Å. The learned potential PET-MAD mapped 99 shifts, up to 0.9 Å to either side of the straight path, in the unstrained neutral crystal. It found no route over 4% lower, and r²SCAN's top fell by under 2% when it was shaken and freed sideways. The plane waves faded out smoothly about a cutoff of 360 eV, with Gaussian smearing of 0.05 eV, and energies are taken to zero width. It was relaxed on 6×6×2 k-points, and its energy is on 11×11×3. The DFT code's search for lower electronic states ran on each final structure, and included magnetic ones. HSE06, PBEsol and LDA repeated the highest points and the end as single points on r²SCAN's structures, at 300, 300 and 300 eV. The structures were scaled by 0.997 for PBEsol and 0.986 for LDA, which brings the pure host to that functional's own volume. HSE06 took the coarser mesh, and its energies add r²SCAN's change from that to the finer one. There is no spin–orbit coupling, and no vibration or temperature. Neighbours are listed out to 3.24 Å, or to 1.22 times the nearest one's distance if that is more.", "known_errors": "The energy of slip hasn't been checked against measurements. Cells half as long again moved six curves' tops by 0.3% on average. A search on a wider grid, with about four times the points, found no lower unbroken path for any of 20 curves drawn at random. The effect of strain or of carriers hasn't been checked against measurements.", "geometry_r2SCAN": {"vector_in_the_printed_cells_ang": [2.125, 1.227, 0.0], "its_length_ang": 2.454, "gap_between_the_atomic_planes_ang": 0.923}, "straight_path": {"highest_energy_mJ_per_m2": {"r2SCAN": 1185, "HSE06": 1210, "PBEsol": 1110, "LDA": 1167}, "agreement": "The methods agree on the sign. They span 100, or 9% of their mean size.", "its_share_of_the_vector": 0.5, "steepest_slope_r2SCAN_GPa": 16.41, "curve_r2SCAN": {"share_of_the_vector": [0.1, 0.2, 0.3, 0.4, 0.5, 0.6, 0.7, 0.8, 0.9, 1.0], "energy_mJ_per_m2": [202, 591, 922, 1118, 1185, 1129, 943, 621, 236, 36.8], "restoring_stress_GPa": [14.28, 15.56, 11.05, 5.36, 0.23, -4.95, -10.68, -15.27, -14.06, 0.0], "expansion_along_the_normal_ang": [0.04, 0.16, 0.25, 0.34, 0.38, 0.34, 0.25, 0.17, 0.06, 0.02], "gap_on_the_mesh_eV": [0.28, 0.0, 0.0, 0.0, 0.0, 0.0, 0.0, 0.0, 0.31, 0.68], "shortest_distance_across_the_plane_ang": ["Sb–Ga 2.54", "Sb–Ga 2.51", "Sb–Ga 2.50", "Sb–Ga 2.50", "Sb–Ga 2.51", "Sb–Ga 2.50", "Sb–Ga 2.50", "Sb–Ga 2.51", "Sb–Ga 2.54", "Sb–Ga 2.62"]}, "at_the_highest_point_r2SCAN": {"on_the_coarser_mesh_mJ_per_m2": 1189, "nearest_inequivalent_atoms": [{"element": "Sb", "height_ang": -4.22, "neighbours_ang": "3 Ga at 2.619, 1 Ga at 2.653", "bader_charge_e": -0.36}, {"element": "Ga", "height_ang": -3.3, "neighbours_ang": "3 Sb at 2.619, 1 Sb at 2.635", "bader_charge_e": 0.4}, {"element": "Sb", "height_ang": -0.67, "neighbours_ang": "2 Ga at 2.509, 1 Ga at 2.635", "bader_charge_e": -0.43}, {"element": "Ga", "height_ang": 0.67, "neighbours_ang": "2 Sb at 2.509, 1 Sb at 2.622", "bader_charge_e": 0.38}, {"element": "Sb", "height_ang": 3.29, "neighbours_ang": "4 Ga at 2.624", "bader_charge_e": -0.36}, {"element": "Ga", "height_ang": 4.22, "neighbours_ang": "3 Sb at 2.624, 1 Sb at 2.644", "bader_charge_e": 0.38}], "cell_ang": [[4.25, 0.0, 0.0], [2.125, 3.68, 0.0], [1.062, 0.613, 21.811]], "atoms_ang": ["Ga 2.125 1.227 0.359", "Sb 2.125 1.227 3.010", "Ga 4.250 2.454 3.934", "Sb 4.250 2.454 6.587", "Ga 6.374 3.680 7.504", "Sb 6.374 3.680 10.139", "Ga 3.187 1.840 11.474", "Sb 3.187 1.840 14.096", "Ga 5.312 3.067 15.027", "Sb 5.312 3.067 17.671", "Ga 1.062 0.613 18.597", "Sb 1.062 0.613 21.245"]}}, "energy_at_the_straight_path's_end_mJ_per_m2": {"r2SCAN": 36.8, "HSE06": 32.8, "PBEsol": 34.2, "LDA": 35.0}, "perfect_crystal_r2SCAN": {"space_group": "F-43m (216)", "unstrained_cell_to_which_the_indices_refer": {"a_ang": 6.132, "b_ang": 6.132, "c_ang": 6.132, "alpha": 90.0, "beta": 90.0, "gamma": 90.0}, "bulk_modulus_at_fixed_shape_and_sites_GPa": 54, "unstrained_gap_eV": 0.42, "stress_xx_yy_zz_GPa_tension_positive": [-2.7, -2.7, 0.0], "atoms": [{"element": "Ga", "neighbours_ang": "3 Sb at 2.621, 1 Sb at 2.650", "bader_charge_e": 0.38}, {"element": "Sb", "neighbours_ang": "3 Ga at 2.621, 1 Ga at 2.650", "bader_charge_e": -0.38}]}, "run_times": ["r²SCAN relaxation of the perfect crystal, in the DFT code (2 atoms): 9 s on 8 vCPUs (AMD EPYC).", "a search of paths of slip on the learned potential PET-MAD (8 atoms): 16 s on 16 vCPUs (AMD EPYC).", "r²SCAN single points of the perfect crystal, in the DFT code (12 atoms): 51 s on 8 vCPUs (AMD EPYC 9755).", "r²SCAN relaxations and single points along a slip, in the DFT code, 2 runs (12 atoms): 125 to 686 s each on 16 vCPUs (AMD EPYC 9755).", "HSE06 single points on r²SCAN's structures, in the DFT code (12 atoms): 297 s on 16 vCPUs (AMD EPYC 9755).", "PBEsol search for the perfect crystal's volume, in the DFT code (2 atoms): 5 s on 8 vCPUs (AMD EPYC).", "PBEsol single points on r²SCAN's structures, in the DFT code (12 atoms): 87 s on 16 vCPUs (AMD EPYC 9755).", "LDA search for the perfect crystal's volume, in the DFT code (2 atoms): 4 s on 8 vCPUs (AMD EPYC).", "LDA single points on r²SCAN's structures, in the DFT code (12 atoms): 70 s on 16 vCPUs (Intel Xeon 6975P-C)."]}